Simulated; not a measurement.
{"material": "P2₁/c Ca₃WO₆(001) on P4mm BaTiO₃(100)", "family": "junctions of semiconductors and insulators", "design": {"substrate": "BaTiO3", "film": "Ca3WO6", "fit": 1}, "method": "One abrupt interface between two stoichiometric slabs in vacuum, at 0 K, with the film strained to the substrate. Indices are on the axes of each space group's standard setting. Each crystal was relaxed beforehand in r²SCAN+rVV10 in VASP. The learned potential PET-MAD ranked its faces and endings, and with D3 chose the arrangement, and but for magnetic metals and some other magnets set the film's thinning and inner displacements and each slab's far face, which DFT holds as they are. r²SCAN+rVV10 in our DFT code (PAW, 480 eV, dipole correction) relaxed up to 6 Å on each side of the interface, and the same atoms of each slab alone, for up to three pairs of endings. The values are those of the pair with the highest work of separation less the cost of its two cuts, which is the potential's less what the bare slabs gain in DFT. Band edges are those of the unstrained bulk crystals in HSE06, plus any spin–orbit shift from r²SCAN in VASP, lined up by the atoms' potentials in each slab's middle, and followed to the interface along any field there.", "check_against_measurements": {"summary": "The valence offsets were compared with published measurements on 103 pairs, whatever face was measured, and the conduction offsets on 40, many of them derived from measured gaps. They were 0.91 and 0.93 eV off (root mean square). Half of the valence offsets were within 0.38 eV, but 19 missed by over 1 eV, and the worst by 3.9 eV. Sorted afterwards, those with a face that is said to be made neutral by a partly filled plane, or with a warning of a field, did no better than predicting no change, and those with a gap of over 6 eV were about 1.2 eV off. The work and the dipole are unchecked. About a fifth of the library was added after this comparison: most of its magnets, ordered alloys and semimetals, every crystal of over 24 atoms, and those with Pr, Nd or a noble gas.", "properties": {"valence offset": {"bar": "missed, with a mean error in a change of 0.92 eV, against a bar of 0.35 and 1.76 for predicting no change", "least_change_taken_as_resolved": "0.95 eV"}, "conduction offset": {"bar": "missed, with a mean error in a change of 0.70 eV, against a bar of 0.35 and 1.42 for predicting no change", "least_change_taken_as_resolved": "0.95 eV"}}}, "warnings": ["Nothing tests how far the two crystals would react in time, or whether this interface could be grown. Other faces, endings or oxygen contents can give very different values."], "substrate": {"formula": "BaTiO3", "space_group": "P4mm", "lattice_lengths_A": [3.976, 3.976, 4.038], "face": "(100)", "cells_in_the_ending": 1, "outer_planes_before_relaxing": "TiO₂, BaO at 2.0 Å", "on_the_relaxed_bare_face": "each element's outermost atom lies at a depth of 0.0 Å for O, 0.1 Å for Ti and 1.9 Å for Ba", "hse06_gap_eV": 3.28, "r2scan_rvv10_gap_without_spin_orbit_coupling_eV": 2.21, "spin_orbit_coupling_included": true, "bare_ionisation_energy_eV": 7.45, "bare_electron_affinity_eV": 4.17}, "film": {"formula": "Ca3WO6", "space_group": "P2_1/c", "lattice_lengths_A": [5.518, 5.811, 9.664], "face": "(001)", "cells_in_the_ending": 1, "outer_planes_before_relaxing": "Ca₂O, O at 0.4 Å, O₂ at 1.7 Å, CaW at 2.2 Å", "on_the_relaxed_bare_face": "each element's outermost atom lies at a depth of 0.0 Å for O, 0.3 Å for Ca and 2.1 Å for W", "note": "The lattice lengths are the unstrained crystal's, and the bare levels the strained film's.", "hse06_gap_eV": 4.62, "r2scan_rvv10_gap_without_spin_orbit_coupling_eV": 3.63, "spin_orbit_coupling_included": true, "bare_ionisation_energy_eV": 6.08, "bare_electron_affinity_eV": 1.46}, "fit": "1 cell of Ca₃WO₆(001) on 2 of BaTiO₃(100), with [010] along [011], in 32.1 Å² and 100 atoms; the film is strained by +2.8% and −2.6% in the plane and +0.2% along its normal", "values": {"valence_offset_eV": -0.54, "conduction_offset_eV": 0.79, "work_of_separation_J_per_m2": 2.97, "shortest_distance_across_A": 1.82, "interface_dipole_eV": -1.91, "alignment": "straddling (type I), with the lower conduction edge in BaTiO₃ and the higher valence edge in BaTiO₃"}, "standard_errors": {}, "definitions": {"valence_offset_eV": "The film's valence edge less the substrate's.", "conduction_offset_eV": "The film's conduction edge less the substrate's.", "work_of_separation_J_per_m2": "The energy to part the interface into two relaxed slabs, with the film still strained.", "shortest_distance_across_A": "The shortest distance between an atom of the substrate and one of the film.", "interface_dipole_eV": "How far joining raises the film's levels against the substrate's, from where a common vacuum level puts them."}, "search": ["the learned potential PET-MAD, with D3's dispersion, relaxed 64 placings of 4 pairs of endings, and has a work of separation of 3.04 J/m² for this one", "BaTiO₃ ends, before relaxing and in one cell of its face, in TiO₂, BaO at 2.0 Å", "Ca₃WO₆ ends, before relaxing and in one cell of its face, in Ca₂O, O at 0.4 Å, O₂ at 1.7 Å, CaW at 2.2 Å"], "other_endings": ["in the same DFT with BaTiO₃ ending in BaO, TiO₂ at 2.0 Å and Ca₃WO₆ ending in O₂, CaW at 0.6 Å, O₂ at 1.1 Å, Ca₂O at 2.5 Å, which ranks 1.18 J/m² behind: valence offset −0.19 eV, conduction offset +1.15 eV, dipole +2.87 eV and work of separation 1.75 J/m², with a bare ionisation energy of 3.83 eV for BaTiO₃, a bare ionisation energy of 6.88 eV for Ca₃WO₆ and W–O nearest across (its joined cell's furthest atom, of O, moved 0.36 Å)", "in the same DFT with Ca₃WO₆ ending in O₂, CaW at 0.6 Å, O₂ at 1.1 Å, Ca₂O at 2.5 Å, which ranks 1.29 J/m² behind: valence offset +0.40 eV, conduction offset +1.73 eV, dipole −0.17 eV and work of separation 1.66 J/m², with a bare ionisation energy of 6.88 eV for Ca₃WO₆ and O–Ti nearest across (its joined cell's furthest atom, of O, moved 0.58 Å)"], "bonding": "shortest distance across 1.82 Å (O–Ti, the film's atom first); contacts within 1.17 times their covalent radii and 0.7 Å of both atoms' shortest: O–Ti 6.2 per nm² at 1.82–2.03 Å, Ca–O 18.7 per nm² at 2.45–2.70 Å", "structure": {"cell_A": [[3.976, 4.038, 0.0], [-3.976, 4.038, 0.0], [0.0, 0.0, 51.2]], "symbols": "Ba O Ti O O Ba O Ti O O Ba O Ti O O Ba O Ti O O Ba O Ti O O Ba O Ti O O Ba O Ti O O Ba O Ti O O Ba O Ti O O Ba O Ti O O O O Ca W O O O Ca Ca O O O Ca W O O O Ca Ca O O O Ca W O O O Ca Ca O O O Ca W O O O Ca Ca O O O Ca W O O O Ca Ca O", "substrate_atoms": 50, "positions_from_the_learned_potential_A": [[0.01, 0.02, 6.56], [-2.0, 6.01, 6.51], [2.0, 2.07, 8.41], [1.99, 3.97, 8.42], [-0.01, 1.98, 8.42], [0.0, 0.01, 10.46], [-1.99, 6.01, 10.45], [1.99, 2.09, 12.42], [1.99, 3.95, 12.42], [-0.0, 1.97, 12.42], [-0.0, 0.01, 14.41], [-1.99, 6.01, 14.41], [1.99, 2.09, 16.4], [1.99, 3.95, 16.4], [-0.0, 1.97, 16.4], [-0.0, 0.01, 18.39], [-1.99, 6.01, 18.39], [2.05, 2.09, 20.4], [1.98, 3.95, 20.4], [-0.04, 1.97, 20.4], [-3.94, 4.05, 22.35], [-1.95, 5.96, 22.34], [2.07, 2.14, 24.41], [1.95, 3.98, 24.25], [-0.05, 1.92, 24.21], [0.01, 4.06, 6.56], [1.98, 6.01, 6.51], [-1.97, 2.07, 8.41], [-1.99, 3.97, 8.42], [-0.01, 6.02, 8.42], [0.0, 4.05, 10.46], [1.99, 6.01, 10.45], [-1.99, 2.09, 12.42], [-1.99, 3.95, 12.42], [-0.0, 6.01, 12.42], [-0.0, 4.05, 14.41], [1.99, 6.01, 14.41], [-1.99, 2.09, 16.4], [-1.99, 3.95, 16.4], [-0.0, 6.01, 16.4], [-0.0, 4.05, 18.39], [1.99, 6.01, 18.39], [-1.94, 2.1, 20.35], [-2.0, 3.94, 20.36], [-0.02, 6.0, 20.35], [0.02, 4.06, 22.35], [1.9, 6.07, 22.39], [-1.87, 2.08, 24.34], [-1.94, 3.93, 24.56], [-0.03, 6.06, 24.58], [1.65, 4.36, 44.69], [-0.08, 1.73, 44.47], [-1.85, 6.15, 44.28], [-1.79, 1.85, 43.87], [0.29, 6.28, 43.58], [-1.63, 3.78, 43.68], [2.44, 5.25, 42.2], [-3.48, 4.09, 42.19], [0.15, 4.23, 42.21], [1.48, 2.26, 41.98], [-0.1, 6.46, 40.67], [-1.53, 4.17, 40.62], [-1.91, 1.97, 40.08], [-1.89, 6.04, 40.17], [1.69, 3.81, 39.74], [0.31, 1.51, 39.61], [-1.23, 5.77, 38.36], [-0.07, 3.74, 38.19], [-0.18, 7.89, 38.13], [-2.16, 2.65, 37.96], [1.64, 4.23, 36.71], [-0.08, 1.61, 36.6], [-1.9, 6.04, 36.16], [-1.9, 2.0, 36.17], [0.26, 6.43, 35.73], [-1.46, 3.8, 35.62], [2.34, 5.38, 34.37], [-3.62, 4.18, 34.2], [0.25, 4.29, 34.14], [1.4, 2.26, 33.97], [-0.13, 6.52, 32.72], [-1.51, 4.22, 32.59], [-1.91, 2.01, 32.18], [-1.92, 6.05, 32.18], [1.65, 3.85, 31.76], [0.28, 1.55, 31.63], [-1.24, 5.8, 30.4], [-0.09, 3.78, 30.17], [3.76, 3.89, 30.13], [-2.2, 2.68, 30.01], [1.57, 4.3, 28.63], [-0.14, 1.61, 28.61], [-1.91, 6.01, 28.26], [-1.96, 2.09, 28.22], [0.23, 6.64, 27.82], [-1.34, 3.83, 27.76], [2.2, 5.61, 26.31], [0.18, 0.19, 26.12], [0.23, 4.15, 26.12], [1.55, 2.15, 26.15]], "relaxed_positions_A": [[0.01, 0.02, 6.56], [-2.0, 6.01, 6.51], [2.0, 2.07, 8.41], [1.99, 3.97, 8.42], [-0.01, 1.98, 8.42], [0.0, 0.01, 10.46], [-1.99, 6.01, 10.45], [1.99, 2.09, 12.42], [1.99, 3.95, 12.42], [0.0, 1.97, 12.42], [0.0, 0.01, 14.41], [-1.99, 6.01, 14.41], [1.99, 2.09, 16.4], [1.99, 3.95, 16.4], [0.0, 1.97, 16.4], [0.0, 0.01, 18.39], [-1.99, 6.01, 18.39], [2.05, 2.09, 20.4], [1.98, 3.95, 20.4], [-0.04, 1.98, 20.4], [-3.94, 4.05, 22.35], [-1.95, 5.96, 22.34], [2.07, 2.13, 24.4], [1.95, 3.98, 24.25], [-0.05, 1.92, 24.21], [0.01, 4.06, 6.56], [1.98, 6.01, 6.51], [-1.97, 2.07, 8.41], [-1.99, 3.97, 8.42], [-0.01, 6.02, 8.42], [0.0, 4.05, 10.46], [1.99, 6.01, 10.45], [-1.99, 2.09, 12.42], [-1.99, 3.95, 12.42], [0.0, 6.01, 12.42], [0.0, 4.05, 14.41], [1.99, 6.01, 14.41], [-1.99, 2.09, 16.4], [-1.99, 3.95, 16.4], [0.0, 6.01, 16.4], [0.0, 4.05, 18.39], [1.99, 6.01, 18.39], [-1.94, 2.1, 20.37], [-2.0, 3.95, 20.36], [-0.02, 6.01, 20.35], [0.02, 4.05, 22.35], [1.91, 6.07, 22.38], [-1.87, 2.07, 24.34], [-1.94, 3.93, 24.55], [-0.02, 6.05, 24.58], [1.64, 4.36, 44.69], [-0.09, 1.74, 44.47], [-1.85, 6.15, 44.29], [-1.79, 1.85, 43.88], [0.28, 6.28, 43.58], [-1.64, 3.78, 43.68], [2.43, 5.25, 42.2], [-3.48, 4.1, 42.2], [0.14, 4.24, 42.22], [1.47, 2.26, 41.99], [-0.1, 6.46, 40.68], [-1.53, 4.17, 40.62], [-1.91, 1.97, 40.09], [-1.9, 6.04, 40.18], [1.68, 3.82, 39.74], [0.3, 1.51, 39.61], [-1.23, 5.77, 38.36], [-0.07, 3.74, 38.2], [-0.18, 7.89, 38.13], [-2.16, 2.66, 37.96], [1.63, 4.24, 36.71], [-0.08, 1.61, 36.61], [-1.9, 6.04, 36.17], [-1.9, 2.0, 36.17], [0.25, 6.43, 35.73], [-1.47, 3.8, 35.62], [2.33, 5.38, 34.37], [-3.62, 4.18, 34.2], [0.24, 4.3, 34.14], [1.4, 2.27, 33.97], [-0.14, 6.52, 32.72], [-1.52, 4.22, 32.59], [-1.92, 2.02, 32.18], [-1.92, 6.06, 32.18], [1.65, 3.85, 31.76], [0.27, 1.55, 31.63], [-1.24, 5.8, 30.4], [-0.09, 3.78, 30.18], [3.75, 3.89, 30.13], [-2.21, 2.68, 30.01], [1.57, 4.3, 28.63], [-0.14, 1.61, 28.61], [-1.91, 6.01, 28.25], [-1.97, 2.09, 28.22], [0.22, 6.65, 27.83], [-1.34, 3.83, 27.76], [2.19, 5.62, 26.31], [0.17, 0.19, 26.12], [0.24, 4.14, 26.12], [1.56, 2.15, 26.15]], "largest_force_eV_per_A": 0.05}, "run_times": ["structure search with the learned potential PET-MAD and D3 (100 atoms): 394 s on 16 vCPUs (AMD EPYC).", "r²SCAN+rVV10 potentials and edges of a bulk crystal in our DFT code, 2 runs (5 to 20 atoms): 7 to 10 s each on 16 vCPUs (Intel Xeon).", "HSE06 band edges of a bulk crystal in our DFT code (5 atoms): 14 s on 16 vCPUs (Intel Xeon).", "HSE06 band edges of a bulk crystal in our DFT code (20 atoms): 14 s on 60 vCPUs (Intel Xeon).", "r²SCAN+rVV10 relaxation of a slab in our DFT code, 7 runs (50 to 100 atoms): 55 to 708 s each on 16 vCPUs (AMD EPYC, Intel Xeon).", "r²SCAN+rVV10 single point of a slab in our DFT code, 7 runs (50 to 100 atoms): 19 to 102 s each on 16 vCPUs (AMD EPYC, Intel Xeon)."]}